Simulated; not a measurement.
{"formula": "YAu3Al2", "space_group": "Cmmm", "property": "plasma frequency and Fermi velocity", "method": {"name": "r²SCAN", "program": "The DFT code and BoltzTraP2 26.3.1", "known_error": "In our tests on 28 metals, its plasma frequencies missed the measured ones by 13% in the median and were mostly too high, most of all in the magnets Fe and FeSn, at 1.7 and 2.6 times the measured."}, "notes": ["BoltzTraP2 interpolated the bands from 806 irreducible k-points. The sums over the Fermi surface are at 300 K, without spin–orbit coupling. The plasma frequency is Drude's, unscreened. All electrons are taken to have one mean free path λ, which isn't calculated. Correlations that make electrons heavier are left out."], "values": {"plasma_frequency_eV": 5.59, "rms_fermi_velocity_1e5_m_per_s": 8.08, "resistivity_times_mean_free_path_1e-16_ohm_m2": 13.6, "lowest_plasma_frequency_eV": 5.26, "highest_plasma_frequency_eV": 5.84, "resistivity_times_mean_free_path_along_best_axis_1e-16_ohm_m2": 13.1, "resistivity_times_mean_free_path_along_worst_axis_1e-16_ohm_m2": 14.4}, "structure": {"cell": {"a": 5.344, "b": 9.527, "c": 4.428}, "sites": [["Y", "2a", 0, 0, 0], ["Au", "2c", 0.5, 0, 0.5], ["Au", "4i", 0, 0.3174, 0], ["Al", "4f", 0.25, 0.25, 0.5]], "relaxed_in": "r²SCAN", "starting_structure": "a guess, made by putting other elements into a known structure and scaling its cell"}, "ground_state": {"method": "r²SCAN", "program": "dft", "energy_above_hull_meV_per_atom": 43, "magnetic_order": "none"}, "notes_on_the_results": {"notes": ["The plasma frequency is 5.84 eV along c, 5.66 along a and 5.26 along b, with a root mean square of 5.59. On their own k-mesh, these sums have 0.34 states per eV and atom at the Fermi level.", "The resistivity times λ is 13.1 × 10⁻¹⁶ Ω m² along c, 13.3 along a and 14.4 along b, with a harmonic mean of 13.6."]}, "run_times": {"this_property": ["r²SCAN single point with band energies (6 atoms, 420 k-points, bands at 125 k-points): 14 s on 4 vCPUs (AMD EPYC).", "r²SCAN single point with band energies, 4 runs (6 atoms, 420 k-points): from 5 s (bands at 301 k-points) to 11 s (bands at 806 k-points) on 16 vCPUs (AMD EPYC), summing to 33 s.", "BoltzTraP2, band interpolation and Boltzmann transport, 3 runs (6 atoms, 5 bands): from 10 s (125 irreducible k-points) to 14 s (806 irreducible k-points) on 4 vCPUs (AMD EPYC), summing to 38 s.", "Together these used 12 vCPU-minutes."]}}